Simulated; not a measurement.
{"series": "Ordered monolayers: R = phenyl; bare RuO₂(110); 5.10 molecules per nm²", "what_changes": "the head", "about": "These values are gathered from the members' own records, and the series may have further members that aren't given here. A pair of members is compared in the methods that have both. The methods disagree on it if two put it in opposite orders, each by more than any stated margin, and it's otherwise too close to tell if one is within that margin. Signs are counted likewise. A percentage is null where the mean size is within the margin. Agreement between methods doesn't show that they're right.", "quantities": [{"quantity": "the energy of the equation, per molecule, in eV", "methods_and_checks": ["Plane-wave PAW DFT in VASP 6.6.1, at 0 K with no vibrations. rev-vdW-DF2 relaxed the structures, and r²SCAN+rVV10, optB88-vdW and BEEF-vdW are single points on those. These calculations missed our marks against measured monolayers, as their changes of work function are off by 69 to 87%, mostly too negative, and their energies are unchecked. A second, harder search of 55 random layers found a packing over 0.1 eV lower for 3 of them, by up to 0.3 eV (16%). It moved their changes of work function, which depend strongly on the packing, by about 0.14 eV (12%) on average, and by up to 1.6 eV."], "members": [{"member": "R–COOH → RCOO* + H*", "note": "Not every molecule has a bond to the face, going by distances. Protons moved as it relaxed. In each cell the molecules have given 1 to the face, where by the equation they give 2. The values are of the relaxed structure. A run with spin in rev-vdW-DF2, on the relaxations' k-points, kept 0.9 μB a cell, which the values leave out.", "rev-vdW-DF2": -2.11, "r²SCAN+rVV10": -2.28, "optB88-vdW": -2.34, "BEEF-vdW": -1.66}, {"member": "R–NH₂ → RNH₂*", "note": "A run with spin in rev-vdW-DF2, on the relaxations' k-points, kept 1.2 μB a cell, which the values leave out.", "rev-vdW-DF2": -1.46, "r²SCAN+rVV10": -1.59, "optB88-vdW": -1.65, "BEEF-vdW": -0.81}, {"member": "R–OH → RO* + H*", "note": "A run with spin in rev-vdW-DF2, on the relaxations' k-points, kept 1.0 μB a cell, which the values leave out.", "rev-vdW-DF2": -1.73, "r²SCAN+rVV10": -1.93, "optB88-vdW": -1.95, "BEEF-vdW": -1.16}, {"member": "R–PO(OH)₂ → RPO₃H* + H*", "note": "Not every molecule has a bond to the face, going by distances. Protons moved as it relaxed. In each cell the molecules have given 1 to the face, where by the equation they give 2. The values are of the relaxed structure. A run with spin in rev-vdW-DF2, on the relaxations' k-points, kept 1.0 μB a cell, which the values leave out.", "rev-vdW-DF2": -2.5, "r²SCAN+rVV10": -2.75, "optB88-vdW": -2.79, "BEEF-vdW": -1.71}, {"member": "R–SH → RS* + H*", "note": "A run with spin in rev-vdW-DF2, on the relaxations' k-points, kept 1.0 μB a cell, which the values leave out.", "rev-vdW-DF2": -1.95, "r²SCAN+rVV10": -2.18, "optB88-vdW": -2.12, "BEEF-vdW": -1.27}, {"member": "R–SO₃H → RSO₃* + H*", "note": "This layer is overcrowded: in rev-vdW-DF2 that of 3.40 per nm², at -2.83 eV a molecule, is lower even per area. Not every molecule has a bond to the face, going by distances. A run with spin in rev-vdW-DF2, on the relaxations' k-points, kept 0.5 μB a cell, which the values leave out.", "rev-vdW-DF2": -1.77, "r²SCAN+rVV10": -1.97, "optB88-vdW": -2.03, "BEEF-vdW": -1.46}], "agreement": {"margin": 0.1, "all methods": {"on_each_member's_sign": {"agree": 6, "disagree": 0}, "on_each_pair's_order": {"agree": 11, "disagree": 1, "too_close_to_tell": 3}}, "r²SCAN+rVV10 against rev-vdW-DF2": {"on_each_member's_sign": {"agree": 6, "disagree": 0}, "on_each_pair's_order": {"agree": 13, "disagree": 0, "too_close_to_tell": 2}, "mean_difference": -0.197, "mean_absolute_difference_as_percent_of_the_mean_size": 10.2, "mean_absolute_difference_in_changes_between_members_as_percent_of_their_mean_size": 12.0}, "optB88-vdW against rev-vdW-DF2": {"on_each_member's_sign": {"agree": 6, "disagree": 0}, "on_each_pair's_order": {"agree": 13, "disagree": 0, "too_close_to_tell": 2}, "mean_difference": -0.227, "mean_absolute_difference_as_percent_of_the_mean_size": 11.8, "mean_absolute_difference_in_changes_between_members_as_percent_of_their_mean_size": 12.6}, "BEEF-vdW against rev-vdW-DF2": {"on_each_member's_sign": {"agree": 6, "disagree": 0}, "on_each_pair's_order": {"agree": 12, "disagree": 1, "too_close_to_tell": 2}, "mean_difference": 0.575, "mean_absolute_difference_as_percent_of_the_mean_size": 29.9, "mean_absolute_difference_in_changes_between_members_as_percent_of_their_mean_size": 48.6}}}, {"quantity": "the change of work function, in eV", "methods_and_checks": ["Plane-wave PAW DFT in VASP 6.6.1, at 0 K with no vibrations. rev-vdW-DF2 relaxed the structures, and r²SCAN+rVV10, optB88-vdW and BEEF-vdW are single points on those. These calculations missed our marks against measured monolayers, as their changes of work function are off by 69 to 87%, mostly too negative, and their energies are unchecked. A second, harder search of 55 random layers found a packing over 0.1 eV lower for 3 of them, by up to 0.3 eV (16%). It moved their changes of work function, which depend strongly on the packing, by about 0.14 eV (12%) on average, and by up to 1.6 eV."], "members": [{"member": "R–COOH → RCOO* + H*", "note": "Not every molecule has a bond to the face, going by distances. Protons moved as it relaxed. In each cell the molecules have given 1 to the face, where by the equation they give 2. The values are of the relaxed structure. A run with spin in rev-vdW-DF2, on the relaxations' k-points, kept 0.9 μB a cell, which the values leave out.", "rev-vdW-DF2": -1.72, "r²SCAN+rVV10": -1.65, "optB88-vdW": -1.71, "BEEF-vdW": -1.64}, {"member": "R–NH₂ → RNH₂*", "note": "A run with spin in rev-vdW-DF2, on the relaxations' k-points, kept 1.2 μB a cell, which the values leave out.", "rev-vdW-DF2": -2.19, "r²SCAN+rVV10": -2.11, "optB88-vdW": -2.18, "BEEF-vdW": -2.13}, {"member": "R–OH → RO* + H*", "note": "A run with spin in rev-vdW-DF2, on the relaxations' k-points, kept 1.0 μB a cell, which the values leave out.", "rev-vdW-DF2": -2.05, "r²SCAN+rVV10": -2.06, "optB88-vdW": -2.06, "BEEF-vdW": -2.01}, {"member": "R–PO(OH)₂ → RPO₃H* + H*", "note": "Not every molecule has a bond to the face, going by distances. Protons moved as it relaxed. In each cell the molecules have given 1 to the face, where by the equation they give 2. The values are of the relaxed structure. A run with spin in rev-vdW-DF2, on the relaxations' k-points, kept 1.0 μB a cell, which the values leave out.", "rev-vdW-DF2": -1.22, "r²SCAN+rVV10": -1.1, "optB88-vdW": -1.2, "BEEF-vdW": -1.13}, {"member": "R–SH → RS* + H*", "note": "A run with spin in rev-vdW-DF2, on the relaxations' k-points, kept 1.0 μB a cell, which the values leave out.", "rev-vdW-DF2": -2.05, "r²SCAN+rVV10": -2.07, "optB88-vdW": -2.04, "BEEF-vdW": -2.0}, {"member": "R–SO₃H → RSO₃* + H*", "note": "This layer is overcrowded: in rev-vdW-DF2 that of 3.40 per nm², at -2.83 eV a molecule, is lower even per area. Not every molecule has a bond to the face, going by distances. A run with spin in rev-vdW-DF2, on the relaxations' k-points, kept 0.5 μB a cell, which the values leave out.", "rev-vdW-DF2": 0.73, "r²SCAN+rVV10": 0.87, "optB88-vdW": 0.72, "BEEF-vdW": 0.76}], "agreement": {"margin": 0.3, "all methods": {"on_each_member's_sign": {"agree": 6, "disagree": 0}, "on_each_pair's_order": {"agree": 12, "disagree": 0, "too_close_to_tell": 3}}, "r²SCAN+rVV10 against rev-vdW-DF2": {"on_each_member's_sign": {"agree": 6, "disagree": 0}, "on_each_pair's_order": {"agree": 12, "disagree": 0, "too_close_to_tell": 3}, "mean_difference": 0.0633, "mean_absolute_difference_as_percent_of_the_mean_size": 4.4, "mean_absolute_difference_in_changes_between_members_as_percent_of_their_mean_size": 6.9}, "optB88-vdW against rev-vdW-DF2": {"on_each_member's_sign": {"agree": 6, "disagree": 0}, "on_each_pair's_order": {"agree": 12, "disagree": 0, "too_close_to_tell": 3}, "mean_difference": 0.005, "mean_absolute_difference_as_percent_of_the_mean_size": 0.7, "mean_absolute_difference_in_changes_between_members_as_percent_of_their_mean_size": 1.2}, "BEEF-vdW against rev-vdW-DF2": {"on_each_member's_sign": {"agree": 6, "disagree": 0}, "on_each_pair's_order": {"agree": 12, "disagree": 0, "too_close_to_tell": 3}, "mean_difference": 0.0583, "mean_absolute_difference_as_percent_of_the_mean_size": 3.5, "mean_absolute_difference_in_changes_between_members_as_percent_of_their_mean_size": 2.5}}}]}